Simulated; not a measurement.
{"series": "Adsorption of compounds of C on aminated monoclinic HfO₂(001), with 3.8 bridging NH₂ and 3.8 bridging OH per nm²", "what_changes": "the ligands", "about": "These values are gathered from the members' own records, and the series may have further members that aren't given here. A pair of members is compared in the methods that have both. The methods disagree on it if two put it in opposite orders, each by more than any stated margin, and it's otherwise too close to tell if one is within that margin. Signs are counted likewise. A percentage is null where the mean size is within the margin. Agreement between methods doesn't show that they're right.", "quantities": [{"quantity": "adsorption energy, in eV", "methods_and_checks": ["Plane-wave PAW DFT, with one adsorbate in a periodic slab's cell. A learned potential proposed the poses, r²SCAN+rVV10 relaxed the best, and the other functionals took its lowest structure, which they relaxed again on metals and left as it was elsewhere, so another form may be lower in them. Each value is for the lowest structure found in which the adsorbate stays whole, counted from the clean slab and the free adsorbate, and is negative for binding. A member that reacted in every start, or in effect in its lowest structure, is missing. Reactions weren't searched for and no barrier was calculated, so a member with no remark on a lower product may be only metastable too. Members can also differ in their cell, as each one's coverage shows, and unlike surfaces in their slab's thickness and in how fully they're ended."], "members": [{"member": "CH4", "note": "0.9 per nm²; no bond to the surface; counted from a metastable form of the clean slab; its class is unchecked against measurements", "r²SCAN+rVV10": -0.23, "rev-vdW-DF2": -0.17, "RPBE-D3": -0.24, "HSE06-D3": -0.25, "ωB97M-V": -0.24}, {"member": "CHF3", "note": "0.9 per nm²; F partly bonded to the surface's Hf at 2.84 Å; counted from a metastable form of the clean slab; its class is unchecked against measurements", "r²SCAN+rVV10": -0.45, "rev-vdW-DF2": -0.32, "RPBE-D3": -0.29, "HSE06-D3": -0.37, "ωB97M-V": -0.44}, {"member": "CF4", "note": "0.9 per nm²; no bond to the surface; counted from a metastable form of the clean slab; its class is unchecked against measurements", "r²SCAN+rVV10": -0.31, "rev-vdW-DF2": -0.19, "RPBE-D3": -0.16, "HSE06-D3": -0.22, "ωB97M-V": -0.3}], "agreement": {"margin": 0.05, "all methods": {"on_each_member's_sign": {"agree": 3, "disagree": 0}, "on_each_pair's_order": {"agree": 1, "disagree": 1, "too_close_to_tell": 1}}, "rev-vdW-DF2 against r²SCAN+rVV10": {"on_each_member's_sign": {"agree": 3, "disagree": 0}, "on_each_pair's_order": {"agree": 2, "disagree": 0, "too_close_to_tell": 1}, "mean_difference": 0.103, "mean_absolute_difference_as_percent_of_the_mean_size": 31.3, "mean_absolute_difference_in_changes_between_members_as_percent_of_their_mean_size": 31.8}, "RPBE-D3 against r²SCAN+rVV10": {"on_each_member's_sign": {"agree": 3, "disagree": 0}, "on_each_pair's_order": {"agree": 1, "disagree": 1, "too_close_to_tell": 1}, "mean_difference": 0.1, "mean_absolute_difference_as_percent_of_the_mean_size": 32.3, "mean_absolute_difference_in_changes_between_members_as_percent_of_their_mean_size": 77.3}, "HSE06-D3 against r²SCAN+rVV10": {"on_each_member's_sign": {"agree": 3, "disagree": 0}, "on_each_pair's_order": {"agree": 2, "disagree": 0, "too_close_to_tell": 1}, "mean_difference": 0.05, "mean_absolute_difference_as_percent_of_the_mean_size": 19.2, "mean_absolute_difference_in_changes_between_members_as_percent_of_their_mean_size": 50.0}, "ωB97M-V against r²SCAN+rVV10": {"on_each_member's_sign": {"agree": 3, "disagree": 0}, "on_each_pair's_order": {"agree": 3, "disagree": 0}, "mean_difference": 0.00333, "mean_absolute_difference_as_percent_of_the_mean_size": 3.0, "mean_absolute_difference_in_changes_between_members_as_percent_of_their_mean_size": 9.1}}}]}